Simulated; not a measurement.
{"material": "I-42d AgAlSe₂(110) on Pnma LaAsTe(001)", "family": "junctions of semiconductors and insulators", "design": {"substrate": "LaAsTe", "film": "AgAlSe2", "fit": 1}, "method": "One abrupt interface between two stoichiometric slabs in vacuum, at 0 K, with the film strained to the substrate. Indices are on the axes of each space group's standard setting. Each crystal was relaxed beforehand in r²SCAN+rVV10 in VASP. The learned potential PET-MAD ranked its faces and endings, and with D3 chose the arrangement, and but for magnetic metals and some other magnets set the film's thinning and inner displacements and each slab's far face, which DFT holds as they are. r²SCAN+rVV10 in our DFT code (PAW, 480 eV, dipole correction) relaxed up to 6 Å on each side of the interface, and the same atoms of each slab alone, for up to three pairs of endings. The values are those of the pair with the highest work of separation less the cost of its two cuts, which is the potential's less what the bare slabs gain in DFT. Band edges are those of the unstrained bulk crystals in HSE06, plus any spin–orbit shift from r²SCAN in VASP, lined up by the atoms' potentials in each slab's middle, and followed to the interface along any field there.", "check_against_measurements": {"summary": "The valence offsets were compared with published measurements on 103 pairs, whatever face was measured, and the conduction offsets on 40, many of them derived from measured gaps. They were 0.91 and 0.93 eV off (root mean square). Half of the valence offsets were within 0.38 eV, but 19 missed by over 1 eV, and the worst by 3.9 eV. Sorted afterwards, those with a face that is said to be made neutral by a partly filled plane, or with a warning of a field, did no better than predicting no change, and those with a gap of over 6 eV were about 1.2 eV off. The work and the dipole are unchecked. About a fifth of the library was added after this comparison: most of its magnets, ordered alloys and semimetals, every crystal of over 24 atoms, and those with Pr, Nd or a noble gas.", "properties": {"valence offset": {"bar": "missed, with a mean error in a change of 0.92 eV, against a bar of 0.35 and 1.76 for predicting no change", "least_change_taken_as_resolved": "0.95 eV"}, "conduction offset": {"bar": "missed, with a mean error in a change of 0.70 eV, against a bar of 0.35 and 1.42 for predicting no change", "least_change_taken_as_resolved": "0.95 eV"}}}, "known_limit": "Our DFT code often warns that a k-mesh, which is shifted off Γ, lacks the crystal's symmetry. For 107 bulk crystals with that warning, the HSE06 gaps were within 0.1 eV of VASP's. Its effect on the slabs is untested.", "warnings": ["Spin–orbit coupling may close or invert LaAsTe's gap, which these edges don't allow for, so they may be out by a few tenths of an eV.", "Nothing tests how far the two crystals would react in time, or whether this interface could be grown. Other faces, endings or oxygen contents can give very different values."], "caution": "Some of these results are doubtful; see the notes after them.", "substrate": {"formula": "LaAsTe", "space_group": "Pnma", "lattice_lengths_A": [7.898, 4.183, 10.36], "face": "(001)", "cells_in_the_ending": 1, "outer_planes_before_relaxing": "LaTe, As at 1.2 Å, As at 2.0 Å", "on_the_relaxed_bare_face": "each element's outermost atom lies at a depth of 0.0 Å for Te, 0.5 Å for La and 1.2 Å for As", "hse06_gap_eV": 0.46, "r2scan_rvv10_gap_without_spin_orbit_coupling_eV": 0.27, "spin_orbit_coupling_included": true, "bare_ionisation_energy_eV": 4.18, "bare_electron_affinity_eV": 3.73}, "film": {"formula": "AgAlSe2", "space_group": "I-42d", "lattice_lengths_A": [5.976, 5.976, 10.875], "face": "(110)", "cells_in_the_ending": 1, "outer_planes_before_relaxing": "AgAlSe, Se at 0.3 Å, AgAlSe at 2.2 Å, Se at 2.4 Å", "on_the_relaxed_bare_face": "each element's outermost atom lies at a depth of 0.0 Å for Se, 1.2 Å for Al and 1.2 Å for Ag", "note": "The lattice lengths are the unstrained crystal's, and the bare levels the strained film's.", "hse06_gap_eV": 2.31, "r2scan_rvv10_gap_without_spin_orbit_coupling_eV": 1.78, "spin_orbit_coupling_included": true, "bare_ionisation_energy_eV": 6.33, "bare_electron_affinity_eV": 4.02}, "fit": "3 cells of AgAlSe₂(110) on 4 of LaAsTe(001), with [1-10] along [010], in 132.2 Å² and 228 atoms; the film is strained by −1.0% and −3.2% in the plane and +2.4% along its normal", "values": {"valence_offset_eV": -1.12, "conduction_offset_eV": 0.74, "work_of_separation_J_per_m2": 0.8, "shortest_distance_across_A": 2.64, "interface_dipole_eV": 1.03, "alignment": "straddling (type I), with the lower conduction edge in LaAsTe and the higher valence edge in LaAsTe"}, "standard_errors": {}, "definitions": {"valence_offset_eV": "The film's valence edge less the substrate's.", "conduction_offset_eV": "The film's conduction edge less the substrate's.", "work_of_separation_J_per_m2": "The energy to part the interface into two relaxed slabs, with the film still strained.", "shortest_distance_across_A": "The shortest distance between an atom of the substrate and one of the film.", "interface_dipole_eV": "How far joining raises the film's levels against the substrate's, from where a common vacuum level puts them."}, "search": ["the learned potential PET-MAD, with D3's dispersion, relaxed 32 placings, and has a work of separation of 0.80 J/m² for this one", "LaAsTe ends, before relaxing and in one cell of its face, in LaTe, As at 1.2 Å, As at 2.0 Å", "AgAlSe₂ ends, before relaxing and in one cell of its face, in AgAlSe, Se at 0.3 Å, AgAlSe at 2.2 Å, Se at 2.4 Å"], "other_endings": [], "bonding": "shortest distance across 2.64 Å (Al–Te, the film's atom first); contacts within 1.17 times their covalent radii and 0.7 Å of both atoms' shortest: Al–Te 1.5 per nm² at 2.64–2.82 Å, Al–As 0.8 per nm² at 2.69 Å, Ag–As 0.8 per nm² at 2.75 Å, Ag–Te 2.3 per nm² at 2.77–3.11 Å, Se–La 6.8 per nm² at 2.99–3.68 Å, Ag–La 0.8 per nm² at 3.31 Å, Al–La 0.8 per nm² at 3.67 Å", "structure": {"cell_A": [[-8.367, 0.0, 0.0], [-4.183, -15.796, 0.0], [0.0, 0.0, 57.6]], "symbols": "La Te As As Te La La Te As As Te La La Te As As Te La La Te As As Te La La Te As As Te La La Te As As Te La La Te As As Te La La Te As As Te La La Te As As Te La La Te As As Te La La Te As As Te La La Te As As Te La La Te As As Te La La Te As As Te La La Te As As Te La La Te As As Te La La Te As As Te La La Te As As Te La La Te As As Te La La Te As As Te La Se Ag Al Se Se Ag Al Se Se Ag Al Se Se Ag Al Se Se Ag Al Se Se Ag Al Se Se Ag Al Se Se Ag Al Se Se Ag Al Se Se Ag Al Se Se Ag Al Se Se Ag Al Se Se Ag Al Se Se Ag Al Se Se Ag Al Se Se Ag Al Se Se Ag Al Se Se Ag Al Se Se Ag Al Se Se Ag Al Se Se Ag Al Se Se Ag Al Se Se Ag Al Se Se Ag Al Se Se Ag Al Se Se Ag Al Se Se Ag Al Se", "substrate_atoms": 120, "positions_from_the_learned_potential_A": [[-5.22, -2.45, 7.37], [-7.32, -4.64, 6.78], [-5.23, -7.3, 8.01], [-7.32, -0.66, 8.92], [-5.23, -3.37, 10.31], [-7.32, -5.77, 10.07], [-7.32, -1.76, 12.13], [-5.23, -7.17, 12.18], [-7.32, -4.65, 13.35], [-5.23, -3.25, 14.15], [-7.32, -0.73, 15.31], [-5.23, -6.13, 15.36], [-5.23, -2.18, 17.31], [-7.32, -4.68, 17.37], [-5.23, -7.2, 18.53], [-7.32, -0.7, 19.33], [-5.23, -3.22, 20.49], [-7.32, -5.71, 20.54], [-7.32, -1.76, 22.49], [-5.23, -7.17, 22.55], [-7.32, -4.65, 23.71], [-5.23, -3.25, 24.51], [-7.32, -0.73, 25.67], [-5.23, -6.13, 25.72], [-5.23, -2.17, 27.65], [-7.33, -4.58, 27.59], [-5.24, -7.16, 28.9], [-7.36, -0.72, 29.62], [-5.15, -3.02, 30.86], [-7.33, -5.39, 30.65], [-1.04, -2.45, 7.37], [-3.14, -4.64, 6.78], [-9.41, -7.3, 8.01], [-3.14, -0.66, 8.92], [-1.04, -3.37, 10.31], [-3.14, -5.77, 10.07], [-3.14, -1.76, 12.13], [-9.41, -7.17, 12.18], [-3.14, -4.65, 13.35], [-1.05, -3.25, 14.15], [-3.14, -0.73, 15.31], [-9.41, -6.13, 15.36], [-1.05, -2.18, 17.31], [-3.14, -4.68, 17.37], [-9.41, -7.2, 18.53], [-3.14, -0.7, 19.33], [-1.05, -3.22, 20.49], [-3.14, -5.71, 20.54], [-3.14, -1.76, 22.49], [-9.41, -7.17, 22.55], [-3.14, -4.65, 23.71], [-1.05, -3.25, 24.51], [-3.14, -0.73, 25.67], [-9.41, -6.13, 25.72], [-1.06, -2.17, 27.68], [-3.14, -4.61, 27.64], [-9.44, -7.17, 28.83], [-3.18, -0.71, 29.64], [-1.13, -2.99, 30.93], [-3.09, -5.55, 30.71], [-5.22, -10.35, 7.37], [-7.32, -12.54, 6.78], [-5.23, -15.2, 8.01], [-7.32, -8.56, 8.92], [-5.23, -11.27, 10.31], [-7.32, -13.67, 10.07], [-7.32, -9.66, 12.13], [-5.23, -15.07, 12.18], [-7.32, -12.55, 13.35], [-5.23, -11.15, 14.15], [-7.32, -8.63, 15.31], [-5.23, -14.03, 15.36], [-5.23, -10.08, 17.31], [-7.32, -12.58, 17.37], [-5.23, -15.1, 18.53], [-7.32, -8.6, 19.33], [-5.23, -11.12, 20.49], [-7.32, -13.61, 20.54], [-7.32, -9.66, 22.49], [-5.23, -15.07, 22.55], [-7.32, -12.55, 23.71], [-5.23, -11.15, 24.51], [-7.32, -8.63, 25.67], [-5.23, -14.03, 25.72], [-5.22, -10.04, 27.77], [-7.29, -12.55, 27.71], [-5.22, -15.11, 28.9], [-7.39, -8.38, 29.76], [-5.1, -11.44, 30.91], [-7.39, -13.71, 30.86], [-9.4, -10.35, 7.37], [-11.5, -12.54, 6.78], [-9.41, -15.2, 8.01], [-3.14, -8.56, 8.92], [-9.41, -11.27, 10.31], [-11.5, -13.67, 10.07], [-3.14, -9.66, 12.13], [-9.41, -15.07, 12.18], [-11.5, -12.55, 13.35], [-9.41, -11.15, 14.15], [-3.14, -8.63, 15.31], [-9.41, -14.03, 15.36], [-9.41, -10.08, 17.31], [-11.5, -12.58, 17.37], [-9.41, -15.1, 18.53], [-3.14, -8.6, 19.33], [-9.41, -11.12, 20.49], [-11.5, -13.61, 20.54], [-3.14, -9.66, 22.49], [-9.41, -15.07, 22.55], [-11.5, -12.55, 23.71], [-9.41, -11.15, 24.51], [-3.14, -8.63, 25.67], [-9.41, -14.03, 25.72], [-9.4, -10.08, 27.75], [-11.52, -12.59, 27.75], [-9.45, -15.13, 28.86], [-3.16, -8.44, 29.76], [-9.46, -11.46, 30.72], [-11.5, -13.89, 31.02], [-10.14, -10.2, 50.82], [-8.05, -11.13, 49.67], [-3.54, -11.05, 49.66], [-5.63, -10.08, 50.12], [-3.67, -12.88, 48.17], [-10.03, -9.27, 48.37], [-10.01, -14.16, 48.08], [-3.78, -7.69, 47.83], [-5.93, -10.22, 46.07], [-3.68, -11.57, 45.87], [-7.86, -11.58, 45.9], [-9.8, -10.2, 45.8], [-3.55, -7.62, 43.92], [-9.97, -14.25, 43.75], [-9.96, -8.96, 43.75], [-3.84, -12.88, 43.6], [-10.11, -10.25, 41.75], [-7.87, -11.62, 41.6], [-3.69, -11.59, 41.59], [-5.64, -10.25, 41.43], [-3.55, -12.89, 39.59], [-9.97, -8.99, 39.43], [-9.96, -14.23, 39.43], [-3.84, -7.61, 39.27], [-5.79, -10.55, 37.6], [-3.62, -12.15, 37.0], [-7.87, -11.65, 37.25], [-9.95, -10.51, 37.29], [-3.78, -7.73, 35.81], [-10.03, -14.18, 35.16], [-10.12, -8.9, 35.56], [-3.9, -12.74, 34.47], [-10.59, -9.54, 33.34], [-8.25, -10.95, 33.18], [-4.37, -10.57, 33.29], [-6.37, -9.03, 32.83], [-5.95, -15.47, 50.82], [-8.05, -0.6, 49.67], [-3.54, -0.52, 49.66], [-9.82, -15.34, 50.12], [-3.67, -2.35, 48.17], [-5.85, -14.53, 48.37], [-1.64, -3.63, 48.08], [-7.96, -12.96, 47.83], [-10.12, -15.48, 46.07], [-3.68, -1.04, 45.87], [-7.86, -1.05, 45.9], [-5.62, -15.46, 45.8], [-7.73, -12.89, 43.92], [-1.6, -3.72, 43.75], [-5.78, -14.23, 43.75], [-3.84, -2.35, 43.6], [-5.93, -15.51, 41.75], [-7.87, -1.09, 41.6], [-3.69, -1.06, 41.59], [-9.82, -15.52, 41.43], [-3.55, -2.36, 39.59], [-5.79, -14.25, 39.43], [-1.6, -3.7, 39.43], [-8.02, -12.88, 39.27], [-10.06, -15.58, 37.39], [-3.62, -1.22, 37.02], [-7.87, -1.12, 37.15], [-5.61, -15.47, 36.95], [-7.75, -12.76, 35.11], [-1.34, -3.88, 34.26], [-5.79, -14.18, 34.89], [-3.54, -2.39, 34.51], [-5.72, -15.45, 32.85], [-7.42, -1.35, 32.34], [-3.57, -1.16, 32.28], [-9.47, -15.28, 32.74], [-5.95, -4.94, 50.82], [-3.87, -5.87, 49.67], [-7.72, -5.79, 49.66], [-1.45, -4.81, 50.12], [-7.85, -7.62, 48.17], [-5.85, -4.0, 48.37], [-5.83, -8.9, 48.08], [-7.96, -2.43, 47.83], [-1.75, -4.95, 46.07], [-7.87, -6.3, 45.87], [-3.68, -6.31, 45.9], [-5.62, -4.93, 45.8], [-7.73, -2.36, 43.92], [-5.79, -8.99, 43.75], [-5.78, -3.7, 43.75], [-8.02, -7.61, 43.6], [-5.93, -4.98, 41.75], [-3.69, -6.35, 41.6], [-7.87, -6.33, 41.59], [-1.46, -4.99, 41.43], [-7.73, -7.62, 39.59], [-5.79, -3.72, 39.43], [-5.78, -8.96, 39.43], [-8.02, -2.35, 39.27], [-1.8, -4.68, 37.28], [-7.82, -5.69, 37.83], [-3.69, -6.09, 37.46], [-5.56, -4.7, 37.02], [-7.63, -2.31, 34.99], [-5.93, -9.41, 35.32], [-5.59, -3.57, 34.91], [-8.1, -7.72, 36.03], [-5.7, -5.45, 33.34], [-3.22, -6.09, 33.94], [-7.36, -7.13, 33.92], [-9.26, -6.13, 32.82]], "relaxed_positions_A": [[-5.22, -2.45, 7.37], [-7.32, -4.64, 6.78], [-5.23, -7.3, 8.01], [-7.32, -0.66, 8.92], [-5.23, -3.37, 10.31], [-7.32, -5.77, 10.07], [-7.32, -1.76, 12.13], [-5.23, -7.17, 12.18], [-7.32, -4.65, 13.35], [-5.23, -3.25, 14.15], [-7.32, -0.73, 15.31], [-5.23, -6.13, 15.36], [-5.23, -2.18, 17.31], [-7.32, -4.68, 17.37], [-5.23, -7.2, 18.53], [-7.32, -0.7, 19.33], [-5.23, -3.22, 20.49], [-7.32, -5.71, 20.54], [-7.32, -1.76, 22.49], [-5.23, -7.17, 22.55], [-7.32, -4.65, 23.71], [-5.23, -3.25, 24.51], [-7.32, -0.73, 25.67], [-5.23, -6.13, 25.72], [-5.23, -2.16, 27.64], [-7.33, -4.59, 27.62], [-5.24, -7.13, 28.88], [-7.36, -0.73, 29.61], [-5.16, -3.0, 30.84], [-7.37, -5.37, 30.68], [-1.04, -2.45, 7.37], [-3.14, -4.64, 6.78], [-9.41, -7.3, 8.01], [-3.14, -0.66, 8.92], [-1.04, -3.37, 10.31], [-3.14, -5.77, 10.07], [-3.14, -1.76, 12.13], [-9.41, -7.17, 12.18], [-3.14, -4.65, 13.35], [-1.05, -3.25, 14.15], [-3.14, -0.73, 15.31], [-9.41, -6.13, 15.36], [-1.05, -2.18, 17.31], [-3.14, -4.68, 17.37], [-9.41, -7.2, 18.53], [-3.14, -0.7, 19.33], [-1.05, -3.22, 20.49], [-3.14, -5.71, 20.54], [-3.14, -1.76, 22.49], [-9.41, -7.17, 22.55], [-3.14, -4.65, 23.71], [-1.05, -3.25, 24.51], [-3.14, -0.73, 25.67], [-9.41, -6.13, 25.72], [-1.06, -2.16, 27.67], [-3.14, -4.63, 27.67], [-9.45, -7.14, 28.84], [-3.17, -0.74, 29.62], [-1.17, -2.98, 30.94], [-3.13, -5.58, 30.75], [-5.22, -10.35, 7.37], [-7.32, -12.54, 6.78], [-5.23, -15.2, 8.01], [-7.32, -8.56, 8.92], [-5.23, -11.27, 10.31], [-7.32, -13.67, 10.07], [-7.32, -9.66, 12.13], [-5.23, -15.07, 12.18], [-7.32, -12.55, 13.35], [-5.23, -11.15, 14.15], [-7.32, -8.63, 15.31], [-5.23, -14.03, 15.36], [-5.23, -10.08, 17.31], [-7.32, -12.58, 17.37], [-5.23, -15.1, 18.53], [-7.32, -8.6, 19.33], [-5.23, -11.12, 20.49], [-7.32, -13.61, 20.54], [-7.32, -9.66, 22.49], [-5.23, -15.07, 22.55], [-7.32, -12.55, 23.71], [-5.23, -11.15, 24.51], [-7.32, -8.63, 25.67], [-5.23, -14.03, 25.72], [-5.22, -10.05, 27.75], [-7.29, -12.55, 27.71], [-5.23, -15.09, 28.88], [-7.37, -8.41, 29.78], [-5.09, -11.44, 30.93], [-7.38, -13.72, 30.87], [-9.4, -10.35, 7.37], [-11.5, -12.54, 6.78], [-9.41, -15.2, 8.01], [-3.14, -8.56, 8.92], [-9.41, -11.27, 10.31], [-11.5, -13.67, 10.07], [-3.14, -9.66, 12.13], [-9.41, -15.07, 12.18], [-11.5, -12.55, 13.35], [-9.41, -11.15, 14.15], [-3.14, -8.63, 15.31], [-9.41, -14.03, 15.36], [-9.41, -10.08, 17.31], [-11.5, -12.58, 17.37], [-9.41, -15.1, 18.53], [-3.14, -8.6, 19.33], [-9.41, -11.12, 20.49], [-11.5, -13.61, 20.54], [-3.14, -9.66, 22.49], [-9.41, -15.07, 22.55], [-11.5, -12.55, 23.71], [-9.41, -11.15, 24.51], [-3.14, -8.63, 25.67], [-9.41, -14.03, 25.72], [-9.41, -10.09, 27.72], [-11.51, -12.6, 27.76], [-9.45, -15.11, 28.84], [-3.15, -8.49, 29.77], [-9.42, -11.44, 30.7], [-11.47, -13.87, 31.03], [-10.11, -10.19, 50.83], [-8.03, -11.12, 49.68], [-3.51, -11.04, 49.68], [-5.61, -10.07, 50.14], [-3.64, -12.87, 48.19], [-10.01, -9.26, 48.39], [-9.98, -14.15, 48.1], [-3.75, -7.68, 47.84], [-5.91, -10.2, 46.09], [-3.66, -11.56, 45.89], [-7.84, -11.57, 45.91], [-9.78, -10.19, 45.82], [-3.53, -7.61, 43.93], [-9.94, -14.24, 43.77], [-9.94, -8.95, 43.77], [-3.81, -12.87, 43.61], [-10.08, -10.24, 41.77], [-7.85, -11.6, 41.62], [-3.66, -11.58, 41.61], [-5.61, -10.24, 41.44], [-3.53, -12.87, 39.61], [-9.94, -8.98, 39.44], [-9.94, -14.21, 39.44], [-3.81, -7.6, 39.29], [-5.76, -10.53, 37.6], [-3.61, -12.19, 36.99], [-7.85, -11.63, 37.26], [-9.95, -10.51, 37.31], [-3.8, -7.71, 35.79], [-9.98, -14.21, 35.16], [-10.13, -8.91, 35.56], [-3.86, -12.78, 34.47], [-10.58, -9.6, 33.37], [-8.23, -11.04, 33.17], [-4.37, -10.59, 33.33], [-6.4, -9.01, 32.79], [-5.93, -15.46, 50.83], [-8.03, -0.59, 49.68], [-3.51, -0.51, 49.68], [-9.79, -15.33, 50.14], [-3.64, -2.34, 48.19], [-5.82, -14.52, 48.39], [-1.62, -3.62, 48.1], [-7.94, -12.95, 47.84], [-10.09, -15.47, 46.09], [-3.66, -1.03, 45.89], [-7.84, -1.03, 45.91], [-5.59, -15.45, 45.82], [-7.71, -12.87, 43.93], [-1.58, -3.71, 43.77], [-5.76, -14.21, 43.77], [-3.81, -2.34, 43.61], [-5.9, -15.5, 41.77], [-7.85, -1.07, 41.62], [-3.66, -1.05, 41.61], [-9.8, -15.51, 41.44], [-3.53, -2.34, 39.61], [-5.76, -14.24, 39.44], [-1.57, -3.68, 39.44], [-7.99, -12.87, 39.29], [-10.04, -15.58, 37.41], [-3.6, -1.23, 36.99], [-7.85, -1.11, 37.17], [-5.59, -15.47, 36.96], [-7.71, -12.77, 35.14], [-1.27, -3.86, 34.25], [-5.76, -14.2, 34.9], [-3.53, -2.42, 34.49], [-5.69, -15.47, 32.86], [-7.37, -1.35, 32.28], [-3.51, -1.19, 32.25], [-9.41, -15.29, 32.74], [-5.93, -4.93, 50.83], [-3.84, -5.85, 49.68], [-7.69, -5.78, 49.68], [-1.42, -4.8, 50.14], [-7.82, -7.61, 48.19], [-5.82, -3.99, 48.39], [-5.8, -8.88, 48.1], [-7.94, -2.42, 47.84], [-1.72, -4.94, 46.09], [-7.84, -6.29, 45.89], [-3.65, -6.3, 45.91], [-5.59, -4.92, 45.82], [-7.71, -2.34, 43.93], [-5.76, -8.98, 43.77], [-5.76, -3.68, 43.77], [-7.99, -7.6, 43.61], [-5.9, -4.97, 41.77], [-3.66, -6.34, 41.62], [-7.85, -6.32, 41.61], [-1.43, -4.97, 41.44], [-7.71, -7.61, 39.61], [-5.76, -3.71, 39.44], [-5.76, -8.95, 39.44], [-7.99, -2.34, 39.29], [-1.79, -4.68, 37.3], [-7.81, -5.7, 37.8], [-3.68, -6.1, 37.46], [-5.55, -4.69, 37.04], [-7.6, -2.27, 34.99], [-5.99, -9.47, 35.27], [-5.59, -3.57, 34.92], [-8.07, -7.77, 36.02], [-5.72, -5.44, 33.35], [-3.2, -5.95, 34.03], [-7.38, -7.13, 33.9], [-9.3, -6.14, 32.84]], "largest_force_eV_per_A": 0.051}, "notes_on_the_results": {"warnings": ["The joined cell has rearranged, moving an atom of Se in AgAlSe₂ by 1.5 Å, and another search could end elsewhere."]}, "run_times": ["structure search with the learned potential PET-MAD and D3 (228 atoms): 429 s on 16 vCPUs (AMD EPYC).", "r²SCAN+rVV10 potentials and edges of a bulk crystal in our DFT code, 2 runs (8 to 12 atoms): 6 to 10 s each on 16 vCPUs (AMD EPYC, Intel Xeon).", "HSE06 band edges of a bulk crystal in our DFT code, 2 runs (8 to 12 atoms): 9 to 24 s each on 16 vCPUs (AMD EPYC).", "r²SCAN+rVV10 relaxation of a slab in our DFT code, 3 runs (108 to 228 atoms): 217 to 1,427 s each on 16 vCPUs (AMD EPYC, Intel Xeon).", "r²SCAN+rVV10 single point of a slab in our DFT code (228 atoms): 440 s on 60 vCPUs (Intel Xeon).", "r²SCAN+rVV10 single point of a slab in our DFT code, 2 runs (108 to 120 atoms): 110 to 183 s each on 16 vCPUs (AMD EPYC, Intel Xeon)."]}